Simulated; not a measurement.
{"series": "Ordered monolayers: R = octyl; bare Mo(110); 4.09 molecules per nm²", "what_changes": "the head", "about": "These values are gathered from the members' own records, and the series may have further members that aren't given here. A pair of members is compared in the methods that have both. The methods disagree on it if two put it in opposite orders, each by more than any stated margin, and it's otherwise too close to tell if one is within that margin. Signs are counted likewise. A percentage is null where the mean size is within the margin. Agreement between methods doesn't show that they're right.", "quantities": [{"quantity": "the energy of the equation, per molecule, in eV", "methods_and_checks": ["Plane-wave PAW DFT in VASP 6.6.1, at 0 K with no vibrations. rev-vdW-DF2 relaxed the structures, and r²SCAN+rVV10, optB88-vdW and BEEF-vdW are single points on those. These calculations missed our marks against measured monolayers, as their changes of work function are off by 69 to 87%, mostly too negative, and their energies are unchecked. A second, harder search of 55 random layers found a packing over 0.1 eV lower for 3 of them, by up to 0.3 eV (16%). It moved their changes of work function, which depend strongly on the packing, by about 0.14 eV (12%) on average, and by up to 1.6 eV."], "members": [{"member": "R–COOH → RCOO* + ½ H₂", "note": "A carboxylate has bent over, and binds through its carbon too, with two single C–O bonds. Its dipole is unlike the upright form's.", "rev-vdW-DF2": -2.91, "r²SCAN+rVV10": -3.06, "optB88-vdW": -3.2, "BEEF-vdW": -2.18}, {"member": "R–C≡CH → RCC* + ½ H₂", "rev-vdW-DF2": -3.99, "r²SCAN+rVV10": -4.24, "optB88-vdW": -4.07, "BEEF-vdW": -3.48}, {"member": "R–NH₂ → RNH₂*", "rev-vdW-DF2": -1.64, "r²SCAN+rVV10": -1.72, "optB88-vdW": -1.91, "BEEF-vdW": -1.12}, {"member": "R–OH → RO* + ½ H₂", "rev-vdW-DF2": -2.29, "r²SCAN+rVV10": -2.39, "optB88-vdW": -2.59, "BEEF-vdW": -1.9}, {"member": "R–PO(OH)₂ → RPO₃* + H₂", "rev-vdW-DF2": -3.84, "r²SCAN+rVV10": -4.01, "optB88-vdW": -4.24, "BEEF-vdW": -3.38}, {"member": "R–PO(OH)₂ → RPO₃H* + ½ H₂", "rev-vdW-DF2": -3.33, "r²SCAN+rVV10": -3.57, "optB88-vdW": -3.69, "BEEF-vdW": -2.72}, {"member": "R–SH → RS* + ½ H₂", "rev-vdW-DF2": -3.08, "r²SCAN+rVV10": -3.27, "optB88-vdW": -3.26, "BEEF-vdW": -2.67}, {"member": "R–SO₃H → RSO₃* + ½ H₂", "rev-vdW-DF2": -3.07, "r²SCAN+rVV10": -3.3, "optB88-vdW": -3.44, "BEEF-vdW": -2.68}], "agreement": {"margin": 0.1, "all methods": {"on_each_member's_sign": {"agree": 8, "disagree": 0}, "on_each_pair's_order": {"agree": 23, "disagree": 1, "too_close_to_tell": 4}}, "r²SCAN+rVV10 against rev-vdW-DF2": {"on_each_member's_sign": {"agree": 8, "disagree": 0}, "on_each_pair's_order": {"agree": 27, "disagree": 0, "too_close_to_tell": 1}, "mean_difference": -0.176, "mean_absolute_difference_as_percent_of_the_mean_size": 5.8, "mean_absolute_difference_in_changes_between_members_as_percent_of_their_mean_size": 8.4}, "optB88-vdW against rev-vdW-DF2": {"on_each_member's_sign": {"agree": 8, "disagree": 0}, "on_each_pair's_order": {"agree": 25, "disagree": 1, "too_close_to_tell": 2}, "mean_difference": -0.281, "mean_absolute_difference_as_percent_of_the_mean_size": 9.3, "mean_absolute_difference_in_changes_between_members_as_percent_of_their_mean_size": 13.6}, "BEEF-vdW against rev-vdW-DF2": {"on_each_member's_sign": {"agree": 8, "disagree": 0}, "on_each_pair's_order": {"agree": 24, "disagree": 0, "too_close_to_tell": 4}, "mean_difference": 0.502, "mean_absolute_difference_as_percent_of_the_mean_size": 16.6, "mean_absolute_difference_in_changes_between_members_as_percent_of_their_mean_size": 15.2}}}, {"quantity": "the change of work function, in eV", "methods_and_checks": ["Plane-wave PAW DFT in VASP 6.6.1, at 0 K with no vibrations. rev-vdW-DF2 relaxed the structures, and r²SCAN+rVV10, optB88-vdW and BEEF-vdW are single points on those. These calculations missed our marks against measured monolayers, as their changes of work function are off by 69 to 87%, mostly too negative, and their energies are unchecked. A second, harder search of 55 random layers found a packing over 0.1 eV lower for 3 of them, by up to 0.3 eV (16%). It moved their changes of work function, which depend strongly on the packing, by about 0.14 eV (12%) on average, and by up to 1.6 eV."], "members": [{"member": "R–COOH → RCOO* + ½ H₂", "note": "A carboxylate has bent over, and binds through its carbon too, with two single C–O bonds. Its dipole is unlike the upright form's.", "rev-vdW-DF2": -0.81, "r²SCAN+rVV10": -0.85, "optB88-vdW": -0.74, "BEEF-vdW": -0.64}, {"member": "R–C≡CH → RCC* + ½ H₂", "rev-vdW-DF2": -0.86, "r²SCAN+rVV10": -0.89, "optB88-vdW": -0.82, "BEEF-vdW": -0.71}, {"member": "R–NH₂ → RNH₂*", "rev-vdW-DF2": -2.44, "r²SCAN+rVV10": -2.55, "optB88-vdW": -2.44, "BEEF-vdW": -2.39}, {"member": "R–OH → RO* + ½ H₂", "rev-vdW-DF2": -1.98, "r²SCAN+rVV10": -2.06, "optB88-vdW": -1.95, "BEEF-vdW": -1.87}, {"member": "R–PO(OH)₂ → RPO₃* + H₂", "rev-vdW-DF2": -1.33, "r²SCAN+rVV10": -1.33, "optB88-vdW": -1.28, "BEEF-vdW": -1.12}, {"member": "R–PO(OH)₂ → RPO₃H* + ½ H₂", "rev-vdW-DF2": -2.41, "r²SCAN+rVV10": -2.5, "optB88-vdW": -2.39, "BEEF-vdW": -2.27}, {"member": "R–SH → RS* + ½ H₂", "rev-vdW-DF2": -1.96, "r²SCAN+rVV10": -2.03, "optB88-vdW": -1.92, "BEEF-vdW": -1.8}, {"member": "R–SO₃H → RSO₃* + ½ H₂", "rev-vdW-DF2": -2.93, "r²SCAN+rVV10": -3.03, "optB88-vdW": -2.91, "BEEF-vdW": -2.75}], "agreement": {"margin": 0.3, "all methods": {"on_each_member's_sign": {"agree": 8, "disagree": 0}, "on_each_pair's_order": {"agree": 25, "disagree": 0, "too_close_to_tell": 3}}, "r²SCAN+rVV10 against rev-vdW-DF2": {"on_each_member's_sign": {"agree": 8, "disagree": 0}, "on_each_pair's_order": {"agree": 25, "disagree": 0, "too_close_to_tell": 3}, "mean_difference": -0.065, "mean_absolute_difference_as_percent_of_the_mean_size": 3.5, "mean_absolute_difference_in_changes_between_members_as_percent_of_their_mean_size": 4.9}, "optB88-vdW against rev-vdW-DF2": {"on_each_member's_sign": {"agree": 8, "disagree": 0}, "on_each_pair's_order": {"agree": 25, "disagree": 0, "too_close_to_tell": 3}, "mean_difference": 0.0338, "mean_absolute_difference_as_percent_of_the_mean_size": 1.8, "mean_absolute_difference_in_changes_between_members_as_percent_of_their_mean_size": 2.7}, "BEEF-vdW against rev-vdW-DF2": {"on_each_member's_sign": {"agree": 8, "disagree": 0}, "on_each_pair's_order": {"agree": 25, "disagree": 0, "too_close_to_tell": 3}, "mean_difference": 0.146, "mean_absolute_difference_as_percent_of_the_mean_size": 7.9, "mean_absolute_difference_in_changes_between_members_as_percent_of_their_mean_size": 6.0}}}]}